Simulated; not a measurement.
{"series": "Thermal ALD from [CuCl]3 and AlCl3 and then H2", "what_changes": "the film or its face", "about": "These values are gathered from the members' own records, and the series may have further members that aren't given here. A pair of members is compared in the methods that have both. The methods disagree on it if two put it in opposite orders, each by more than any stated margin, and it's otherwise too close to tell if one is within that margin. Signs are counted likewise. A percentage is null where the mean size is within the margin. Agreement between methods doesn't show that they're right.", "quantities": [{"quantity": "the lowest temperature at which the precursor by itself goes on depositing its metal, or a carbide, nitride, oxide or phosphide of it, in K", "methods_and_checks": ["Our own mean-field simulations of thermal ALD on one face of the film, every 25 °C from 50 to 650 °C, with rate constants from plane-wave DFT: rev-vdW-DF2's structures and vibrations, and each functional's single points. Doses are 10 Pa of the precursor for 2 s and 100 Pa of each co-reactant for 10 s. optB88-vdW is close kin to rev-vdW-DF2, and RPBE has no dispersion, which can give a molecule a false barrier to landing. The model has only the film's own surface and buries free carbon only where a quantity says so, so it can miss the decomposition that ends a real window. It assumes that by-products never return, so that an uphill cycle can run, that a dose of Si or B limits itself, and that just one layer of a compound film can react in a cycle, and mixes freely. It also assumes that H and a co-reactant's own species don't crowd the precursor's, though in DFT's layers they do. Many windows rest on that, so a note gives rev-vdW-DF2's value with shared crowding where it differs. Each cycle has its own list of steps, whose choice can change a carbon-bearing precursor's growth hundreds of times, and decide whether there is any. A full layer can jam, since a step's products need their whole size in it, which can give a false lack of growth. Growth can be very sensitive to those sizes: making one residue 7% smaller cut one cycle's a hundredfold, and giving fragments that differ only in H their own sizes, in place of one, moved some onsets by over 200 K, in several functionals alike. Growth counts as the film's where it's near its composition, the precursor doesn't go on depositing with its residues, and no one foreign solid stays favoured, with over one atom a nm² of its foreign elements on the face, through all the doses (in unlimited growth, the precursor's) of the last cycle, or of most of the last ones where they swing. One usually is after some dose, so a real film may be impure. Growth doesn't count as self-limited where a longer dose of the precursor, or of a co-reactant with Al or Zn, was found to raise the deposit steeply, to several layers. All four functionals put every checked deposition from a halide, a carbonyl or RuO4 too far uphill, by about half of its enthalpy's mean size, so a lack of growth, or etching, may be false even where they agree. This model missed our pass mark against published processes (70% of each outcome right, and temperatures within 50 K, better than guessing their median and 75% in order). So did an earlier version, whose cases guided its changes. It ran at its own doses, on flat faces, and is fitted to no case, but wasn't built blind to any. Growth counted, self-limited or not, at any temperature that the paper tried, unless one foreign solid stayed favoured. The figures are rev-vdW-DF2's. Its new cases are too few for a pass. Of 6 processes that grew the metal, it grew it in 3, but all of those are just old cases with one more dose. In 6 that grew an oxide or a nitride, it grew no metal, but nothing else either. For 7 precursors, its temperatures of decomposition were a mean 219 K from the published ones (42% of the absolute temperature; +162 K with its sign), or 120 K (23%; +40 K) if their carbon can become graphite, against 85 K for guessing their median. Many of the published ones are only upper bounds, and one is disputed. On the old cases, which are no test of the changes, it grew the metal in 19 of the 24 that did (RPBE in 4, and rev-vdW-DF2 in 2 if every adsorbate crowds every other), and wrongly in 3 of the 11 that didn't. It was off by 78 K (16%; +58 K) in 18 lowest reported temperatures of growth, against 47 K for guessing, and by 267 K (50%; +255 K) in 8 of decomposition, or 126 K (24%; +37 K) with graphite, against 86 K. Temperatures outside 50 to 650 °C count as those ends, and without graphite 9 of the 15 precursors didn't decompose below 650 °C. Most of the processes that grew the metal burn the ligands of Ru, Rh or Ir, and none confirms the model's growth from a chloride, or of a silicide or an aluminide. The model also missed our pass mark on published processes for Co, Cu, Ni, Pt, W and four nitrides, with no silicide or aluminide among them. They were listed beforehand, but the model was then changed after runs on closely related cycles, and a few weren't calculated. In rev-vdW-DF2 it grew the metal in 13 of 15 that did (7 if every adsorbate crowds every other, and 4 in RPBE), though two of those were only a Cu precursor's own decomposition. The count stayed at 13 until more of nitrogen's steps were added, which made it 14, but that came after these results had been seen, so the gain is no test. It grew the metal in just 2 of 12 more that had been set aside as poorer tests. It grew a conducting nitride in 2 of 10 that did, and only from 450 °C. Of 28 that gave an oxide, another nitride or nothing, it wrongly grew the conductor in 11 (4 with that crowding), and nothing in 14. With O₂ or O₃ as the only co-reactant, all 12 processes of Co, Cu, Ni and W really gave oxides, but it gave the metal in 7. It was off by a mean 122 K (23% of the absolute temperature; +89 K with its sign) in 11 lowest reported temperatures of growth, most of all on the nitrides, against 79 K for guessing their median. In 11 temperatures of decomposition, many only bounds and none on Cu or Ni, it was off by 264 K (51%; +264 K), or 135 K (26%; +84 K) with graphite, against 66 K. Those figures count as 650 °C the 2 that didn't grow below that, and the 7 that didn't decompose (1 with graphite)."], "members": [{"member": "η₂-CuAl(001)", "note": "None up to 923 K in RPBE. For this halide the functionals may err downhill. rev-vdW-DF2's enthalpy of 1/4 [CuCl]4(g) → Cu(s) + 1/2 Cl2(g) at 25 °C is 0.72 eV, 28% under ωB97M-V's 1.00 (which uses the metal's measured sublimation), and optB88-vdW's is near it. So their growth, above all by the precursor alone, may be false or begin too cold. Any metal from the precursor by itself grows at this compound face's rates, though it would soon cover the face, so such growth may be false. In rev-vdW-DF2 CuCl's dose is over 10,000 times its vapour pressure at 50 °C, so it would probably just condense there. The model doesn't let it, so any growth there may be false. Near or below the simulated amounts of Cl*, DFT's layers rebuild the face or react, so their saturation is unsure, and a real face may go on reacting.", "rev-vdW-DF2": 748.0, "r²SCAN+rVV10": 798.0, "optB88-vdW": 798.0}, {"member": "θ-CuAl₂(001)", "note": "None up to 923 K in RPBE. For this halide the functionals may err downhill. rev-vdW-DF2's enthalpy of 1/4 [CuCl]4(g) → Cu(s) + 1/2 Cl2(g) at 25 °C is 0.72 eV, 28% under ωB97M-V's 1.00 (which uses the metal's measured sublimation), and optB88-vdW's is near it. So their growth, above all by the precursor alone, may be false or begin too cold. Any metal from the precursor by itself grows at this compound face's rates, though it would soon cover the face, so such growth may be false. In rev-vdW-DF2 CuCl's dose is over 10,000 times its vapour pressure at 50 °C, so it would probably just condense there. The model doesn't let it, so any growth there may be false. Near or below the simulated amounts of Cu* and Cl*, DFT's layers rebuild the face or react, so their saturation is unsure, and a real face may go on reacting.", "rev-vdW-DF2": 748.0, "r²SCAN+rVV10": 798.0, "optB88-vdW": 798.0}, {"member": "θ-CuAl₂(101)", "note": "None up to 923 K in RPBE. For this halide the functionals may err downhill. rev-vdW-DF2's enthalpy of 1/4 [CuCl]4(g) → Cu(s) + 1/2 Cl2(g) at 25 °C is 0.72 eV, 28% under ωB97M-V's 1.00 (which uses the metal's measured sublimation), and optB88-vdW's is near it. So their growth, above all by the precursor alone, may be false or begin too cold. Any metal from the precursor by itself grows at this compound face's rates, though it would soon cover the face, so such growth may be false. In rev-vdW-DF2 CuCl's dose is over 10,000 times its vapour pressure at 50 °C, so it would probably just condense there. The model doesn't let it, so any growth there may be false. Near or below the simulated amounts of Cu* and Cl*, DFT's layers rebuild the face or react, so their saturation is unsure, and a real face may go on reacting.", "rev-vdW-DF2": 748.0, "r²SCAN+rVV10": 798.0, "optB88-vdW": 798.0}], "agreement": {"margin": 25.0, "all methods": {"on_each_member's_sign": {"agree": 3, "disagree": 0}, "on_each_pair's_order": {"agree": 0, "disagree": 0, "too_close_to_tell": 3}}, "r²SCAN+rVV10 against rev-vdW-DF2": {"on_each_member's_sign": {"agree": 3, "disagree": 0}, "on_each_pair's_order": {"agree": 0, "disagree": 0, "too_close_to_tell": 3}, "mean_difference": 50.0, "mean_absolute_difference_as_percent_of_the_mean_size": 6.7, "mean_absolute_difference_in_changes_between_members_as_percent_of_their_mean_size": null}, "optB88-vdW against rev-vdW-DF2": {"on_each_member's_sign": {"agree": 3, "disagree": 0}, "on_each_pair's_order": {"agree": 0, "disagree": 0, "too_close_to_tell": 3}, "mean_difference": 50.0, "mean_absolute_difference_as_percent_of_the_mean_size": 6.7, "mean_absolute_difference_in_changes_between_members_as_percent_of_their_mean_size": null}}}, {"quantity": "the width of the film's window of self-limited growth up to 400 °C, in K (25 for each temperature in it)", "methods_and_checks": ["Our own mean-field simulations of thermal ALD on one face of the film, every 25 °C from 50 to 650 °C, with rate constants from plane-wave DFT: rev-vdW-DF2's structures and vibrations, and each functional's single points. Doses are 10 Pa of the precursor for 2 s and 100 Pa of each co-reactant for 10 s. optB88-vdW is close kin to rev-vdW-DF2, and RPBE has no dispersion, which can give a molecule a false barrier to landing. The model has only the film's own surface and buries free carbon only where a quantity says so, so it can miss the decomposition that ends a real window. It assumes that by-products never return, so that an uphill cycle can run, that a dose of Si or B limits itself, and that just one layer of a compound film can react in a cycle, and mixes freely. It also assumes that H and a co-reactant's own species don't crowd the precursor's, though in DFT's layers they do. Many windows rest on that, so a note gives rev-vdW-DF2's value with shared crowding where it differs. Each cycle has its own list of steps, whose choice can change a carbon-bearing precursor's growth hundreds of times, and decide whether there is any. A full layer can jam, since a step's products need their whole size in it, which can give a false lack of growth. Growth can be very sensitive to those sizes: making one residue 7% smaller cut one cycle's a hundredfold, and giving fragments that differ only in H their own sizes, in place of one, moved some onsets by over 200 K, in several functionals alike. Growth counts as the film's where it's near its composition, the precursor doesn't go on depositing with its residues, and no one foreign solid stays favoured, with over one atom a nm² of its foreign elements on the face, through all the doses (in unlimited growth, the precursor's) of the last cycle, or of most of the last ones where they swing. One usually is after some dose, so a real film may be impure. Growth doesn't count as self-limited where a longer dose of the precursor, or of a co-reactant with Al or Zn, was found to raise the deposit steeply, to several layers. All four functionals put every checked deposition from a halide, a carbonyl or RuO4 too far uphill, by about half of its enthalpy's mean size, so a lack of growth, or etching, may be false even where they agree. This model missed our pass mark against published processes (70% of each outcome right, and temperatures within 50 K, better than guessing their median and 75% in order). So did an earlier version, whose cases guided its changes. It ran at its own doses, on flat faces, and is fitted to no case, but wasn't built blind to any. Growth counted, self-limited or not, at any temperature that the paper tried, unless one foreign solid stayed favoured. The figures are rev-vdW-DF2's. Its new cases are too few for a pass. Of 6 processes that grew the metal, it grew it in 3, but all of those are just old cases with one more dose. In 6 that grew an oxide or a nitride, it grew no metal, but nothing else either. For 7 precursors, its temperatures of decomposition were a mean 219 K from the published ones (42% of the absolute temperature; +162 K with its sign), or 120 K (23%; +40 K) if their carbon can become graphite, against 85 K for guessing their median. Many of the published ones are only upper bounds, and one is disputed. On the old cases, which are no test of the changes, it grew the metal in 19 of the 24 that did (RPBE in 4, and rev-vdW-DF2 in 2 if every adsorbate crowds every other), and wrongly in 3 of the 11 that didn't. It was off by 78 K (16%; +58 K) in 18 lowest reported temperatures of growth, against 47 K for guessing, and by 267 K (50%; +255 K) in 8 of decomposition, or 126 K (24%; +37 K) with graphite, against 86 K. Temperatures outside 50 to 650 °C count as those ends, and without graphite 9 of the 15 precursors didn't decompose below 650 °C. Most of the processes that grew the metal burn the ligands of Ru, Rh or Ir, and none confirms the model's growth from a chloride, or of a silicide or an aluminide. The model also missed our pass mark on published processes for Co, Cu, Ni, Pt, W and four nitrides, with no silicide or aluminide among them. They were listed beforehand, but the model was then changed after runs on closely related cycles, and a few weren't calculated. In rev-vdW-DF2 it grew the metal in 13 of 15 that did (7 if every adsorbate crowds every other, and 4 in RPBE), though two of those were only a Cu precursor's own decomposition. The count stayed at 13 until more of nitrogen's steps were added, which made it 14, but that came after these results had been seen, so the gain is no test. It grew the metal in just 2 of 12 more that had been set aside as poorer tests. It grew a conducting nitride in 2 of 10 that did, and only from 450 °C. Of 28 that gave an oxide, another nitride or nothing, it wrongly grew the conductor in 11 (4 with that crowding), and nothing in 14. With O₂ or O₃ as the only co-reactant, all 12 processes of Co, Cu, Ni and W really gave oxides, but it gave the metal in 7. It was off by a mean 122 K (23% of the absolute temperature; +89 K with its sign) in 11 lowest reported temperatures of growth, most of all on the nitrides, against 79 K for guessing their median. In 11 temperatures of decomposition, many only bounds and none on Cu or Ni, it was off by 264 K (51%; +264 K), or 135 K (26%; +84 K) with graphite, against 66 K. Those figures count as 650 °C the 2 that didn't grow below that, and the 7 that didn't decompose (1 with graphite)."], "members": [{"member": "η₂-CuAl(001)", "note": "For this halide the functionals may err downhill. rev-vdW-DF2's enthalpy of 1/4 [CuCl]4(g) → Cu(s) + 1/2 Cl2(g) at 25 °C is 0.72 eV, 28% under ωB97M-V's 1.00 (which uses the metal's measured sublimation), and optB88-vdW's is near it. So their growth, above all by the precursor alone, may be false or begin too cold. Any metal from the precursor by itself grows at this compound face's rates, though it would soon cover the face, so such growth may be false. In rev-vdW-DF2 CuCl's dose is over 10,000 times its vapour pressure at 50 °C, so it would probably just condense there. The model doesn't let it, so any growth there may be false. Near or below the simulated amounts of Cl*, DFT's layers rebuild the face or react, so their saturation is unsure, and a real face may go on reacting.", "rev-vdW-DF2": 0.0, "r²SCAN+rVV10": 0.0, "optB88-vdW": 0.0, "RPBE": 0.0}, {"member": "θ-CuAl₂(001)", "note": "For this halide the functionals may err downhill. rev-vdW-DF2's enthalpy of 1/4 [CuCl]4(g) → Cu(s) + 1/2 Cl2(g) at 25 °C is 0.72 eV, 28% under ωB97M-V's 1.00 (which uses the metal's measured sublimation), and optB88-vdW's is near it. So their growth, above all by the precursor alone, may be false or begin too cold. Any metal from the precursor by itself grows at this compound face's rates, though it would soon cover the face, so such growth may be false. In rev-vdW-DF2 CuCl's dose is over 10,000 times its vapour pressure at 50 °C, so it would probably just condense there. The model doesn't let it, so any growth there may be false. Near or below the simulated amounts of Cu* and Cl*, DFT's layers rebuild the face or react, so their saturation is unsure, and a real face may go on reacting.", "rev-vdW-DF2": 0.0, "r²SCAN+rVV10": 0.0, "optB88-vdW": 0.0, "RPBE": 0.0}, {"member": "θ-CuAl₂(101)", "note": "For this halide the functionals may err downhill. rev-vdW-DF2's enthalpy of 1/4 [CuCl]4(g) → Cu(s) + 1/2 Cl2(g) at 25 °C is 0.72 eV, 28% under ωB97M-V's 1.00 (which uses the metal's measured sublimation), and optB88-vdW's is near it. So their growth, above all by the precursor alone, may be false or begin too cold. Any metal from the precursor by itself grows at this compound face's rates, though it would soon cover the face, so such growth may be false. In rev-vdW-DF2 CuCl's dose is over 10,000 times its vapour pressure at 50 °C, so it would probably just condense there. The model doesn't let it, so any growth there may be false. Near or below the simulated amounts of Cu* and Cl*, DFT's layers rebuild the face or react, so their saturation is unsure, and a real face may go on reacting.", "rev-vdW-DF2": 0.0, "r²SCAN+rVV10": 0.0, "optB88-vdW": 0.0, "RPBE": 0.0}], "agreement": {"margin": 25.0, "all methods but RPBE": {"on_each_member's_sign": {"agree": 0, "disagree": 0, "too_close_to_tell": 3}, "on_each_pair's_order": {"agree": 0, "disagree": 0, "too_close_to_tell": 3}}, "all methods": {"on_each_member's_sign": {"agree": 0, "disagree": 0, "too_close_to_tell": 3}, "on_each_pair's_order": {"agree": 0, "disagree": 0, "too_close_to_tell": 3}}, "r²SCAN+rVV10 against rev-vdW-DF2": {"on_each_member's_sign": {"agree": 0, "disagree": 0, "too_close_to_tell": 3}, "on_each_pair's_order": {"agree": 0, "disagree": 0, "too_close_to_tell": 3}, "mean_difference": 0.0, "mean_absolute_difference_as_percent_of_the_mean_size": null, "mean_absolute_difference_in_changes_between_members_as_percent_of_their_mean_size": null}, "optB88-vdW against rev-vdW-DF2": {"on_each_member's_sign": {"agree": 0, "disagree": 0, "too_close_to_tell": 3}, "on_each_pair's_order": {"agree": 0, "disagree": 0, "too_close_to_tell": 3}, "mean_difference": 0.0, "mean_absolute_difference_as_percent_of_the_mean_size": null, "mean_absolute_difference_in_changes_between_members_as_percent_of_their_mean_size": null}, "RPBE against rev-vdW-DF2": {"on_each_member's_sign": {"agree": 0, "disagree": 0, "too_close_to_tell": 3}, "on_each_pair's_order": {"agree": 0, "disagree": 0, "too_close_to_tell": 3}, "mean_difference": 0.0, "mean_absolute_difference_as_percent_of_the_mean_size": null, "mean_absolute_difference_in_changes_between_members_as_percent_of_their_mean_size": null}}}]}